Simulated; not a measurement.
{"material": "Fm-3m MgO(100) on Pnnm In₄Se₃(010)", "family": "junctions of semiconductors and insulators", "design": {"substrate": "In4Se3", "film": "MgO", "fit": 1}, "method": "One abrupt interface between two stoichiometric slabs in vacuum, at 0 K, with the film strained to the substrate. Indices are on the axes of each space group's standard setting. Each crystal was relaxed beforehand in r²SCAN+rVV10 in VASP. The learned potential PET-MAD ranked its faces and endings, and with D3 chose the arrangement, and but for magnetic metals and some other magnets set the film's thinning and inner displacements and each slab's far face, which DFT holds as they are. r²SCAN+rVV10 in our DFT code (PAW, 480 eV, dipole correction) relaxed up to 6 Å on each side of the interface, and the same atoms of each slab alone, for up to three pairs of endings. The values are those of the pair with the highest work of separation less the cost of its two cuts, which is the potential's less what the bare slabs gain in DFT. Band edges are those of the unstrained bulk crystals in HSE06, plus any spin–orbit shift from r²SCAN in VASP, lined up by the atoms' potentials in each slab's middle, and followed to the interface along any field there.", "check_against_measurements": {"summary": "The valence offsets were compared with published measurements on 103 pairs, whatever face was measured, and the conduction offsets on 40, many of them derived from measured gaps. They were 0.91 and 0.93 eV off (root mean square). Half of the valence offsets were within 0.38 eV, but 19 missed by over 1 eV, and the worst by 3.9 eV. Sorted afterwards, those with a face that is said to be made neutral by a partly filled plane, or with a warning of a field, did no better than predicting no change, and those with a gap of over 6 eV were about 1.2 eV off. The work and the dipole are unchecked. About a fifth of the library was added after this comparison: most of its magnets, ordered alloys and semimetals, every crystal of over 24 atoms, and those with Pr, Nd or a noble gas.", "properties": {"valence offset": {"bar": "missed, with a mean error in a change of 0.92 eV, against a bar of 0.35 and 1.76 for predicting no change", "least_change_taken_as_resolved": "0.95 eV"}, "conduction offset": {"bar": "missed, with a mean error in a change of 0.70 eV, against a bar of 0.35 and 1.42 for predicting no change", "least_change_taken_as_resolved": "0.95 eV"}}}, "known_limit": "Our DFT code often warns that a k-mesh, which is shifted off Γ, lacks the crystal's symmetry. For 107 bulk crystals with that warning, the HSE06 gaps were within 0.1 eV of VASP's. Its effect on the slabs is untested.", "warnings": ["Only those faces of In₄Se₃ that have small cells were tried, so it may have one of lower energy.", "Nothing tests how far the two crystals would react in time, or whether this interface could be grown. Other faces, endings or oxygen contents can give very different values."], "substrate": {"formula": "In4Se3", "space_group": "Pnnm", "lattice_lengths_A": [12.372, 15.444, 4.085], "face": "(010)", "cells_in_the_ending": 1, "outer_planes_before_relaxing": "InSe, In at 1.7 Å, Se at 2.6 Å", "on_the_relaxed_bare_face": "each element's outermost atom lies at a depth of 0.0 Å for Se and 0.4 Å for In", "hse06_gap_eV": 0.62, "r2scan_rvv10_gap_without_spin_orbit_coupling_eV": 0.45, "spin_orbit_coupling_included": true, "bare_ionisation_energy_eV": 4.86, "bare_electron_affinity_eV": 4.24}, "film": {"formula": "MgO", "space_group": "Fm-3m", "lattice_lengths_A": [4.185, 4.185, 4.185], "face": "(100)", "cells_in_the_ending": 1, "outer_planes_before_relaxing": "MgO, MgO at 2.1 Å", "on_the_relaxed_bare_face": "each element's outermost atom lies at a depth of 0.0 Å for O and 0.0 Å for Mg", "note": "The lattice lengths are the unstrained crystal's, and the bare levels the strained film's.", "hse06_gap_eV": 6.69, "r2scan_rvv10_gap_without_spin_orbit_coupling_eV": 5.78, "spin_orbit_coupling_included": false, "bare_ionisation_energy_eV": 6.22, "bare_electron_affinity_eV": -0.47}, "fit": "6 cells of MgO(100) on 1 of In₄Se₃(010), with [001] along [001], in 50.5 Å² and 150 atoms; the film is strained by −1.5% and −2.4% in the plane and +1.3% along its normal", "values": {"valence_offset_eV": -2.1, "conduction_offset_eV": 3.97, "work_of_separation_J_per_m2": 0.24, "shortest_distance_across_A": 2.84, "interface_dipole_eV": -0.74, "alignment": "straddling (type I), with the lower conduction edge in In₄Se₃ and the higher valence edge in In₄Se₃"}, "standard_errors": {}, "definitions": {"valence_offset_eV": "The film's valence edge less the substrate's.", "conduction_offset_eV": "The film's conduction edge less the substrate's.", "work_of_separation_J_per_m2": "The energy to part the interface into two relaxed slabs, with the film still strained.", "shortest_distance_across_A": "The shortest distance between an atom of the substrate and one of the film.", "interface_dipole_eV": "How far joining raises the film's levels against the substrate's, from where a common vacuum level puts them."}, "search": ["the learned potential PET-MAD, with D3's dispersion, relaxed 32 placings, and has a work of separation of 0.36 J/m² for this one", "In₄Se₃ ends, before relaxing and in one cell of its face, in InSe, In at 1.7 Å, Se at 2.6 Å", "MgO ends, before relaxing and in one cell of its face, in MgO, MgO at 2.1 Å"], "other_endings": [], "bonding": "shortest distance across 2.84 Å (O–In, the film's atom first); contacts within 1.17 times their covalent radii and 0.7 Å of both atoms' shortest: Mg–Se 2.0 per nm² at 2.88 Å, Mg–In 2.0 per nm² at 3.20 Å", "structure": {"cell_A": [[4.085, 0.0, 0.0], [0.0, 12.372, 0.0], [0.0, 0.0, 60.48]], "symbols": "In Se In Se In In Se Se In In Se In Se In In Se In Se In In Se Se In In Se In Se In In Se In Se In In Se Se In In Se In Se In Mg O Mg O Mg O Mg O Mg O Mg O Mg O Mg O Mg O Mg O Mg O Mg O Mg O Mg O Mg O Mg O Mg O Mg O Mg O Mg O Mg O Mg O Mg O Mg O Mg O Mg O Mg O Mg O Mg O Mg O Mg O Mg O Mg O Mg O Mg O Mg O Mg O Mg O Mg O Mg O Mg O Mg O Mg O Mg O Mg O Mg O Mg O Mg O Mg O Mg O Mg O Mg O Mg O Mg O", "substrate_atoms": 42, "positions_from_the_learned_potential_A": [[4.08, 11.02, 8.04], [4.08, 8.15, 7.68], [2.04, 7.89, 9.31], [2.04, 10.44, 10.35], [2.05, 6.51, 11.72], [4.08, 10.43, 12.18], [2.05, 1.74, 12.2], [0.01, 7.88, 12.97], [2.04, 4.15, 13.25], [0.01, 0.52, 13.5], [0.0, 4.32, 15.0], [2.04, 7.49, 15.36], [2.04, 10.44, 15.37], [0.0, 1.78, 15.97], [0.0, 10.59, 17.04], [2.04, 1.93, 17.64], [2.04, 4.88, 17.65], [0.0, 8.05, 18.0], [0.0, 12.06, 19.39], [2.04, 8.18, 19.76], [0.0, 4.46, 20.03], [2.04, 10.65, 20.7], [0.0, 1.99, 20.97], [2.04, 5.87, 21.34], [2.04, 1.87, 22.73], [0.0, 11.07, 23.08], [0.0, 8.11, 23.09], [2.04, 4.41, 23.69], [2.04, 7.97, 24.76], [0.0, 4.26, 25.36], [0.0, 1.3, 25.37], [2.04, 10.51, 25.72], [2.04, 6.75, 27.25], [4.08, 10.32, 27.46], [2.05, 1.73, 27.79], [4.08, 7.96, 28.57], [2.03, 4.29, 28.59], [0.01, 0.31, 28.95], [4.07, 4.32, 30.5], [4.08, 1.7, 31.34], [2.03, 1.95, 32.97], [2.03, 4.82, 32.67], [4.06, 12.14, 52.79], [2.02, 12.14, 52.8], [2.02, 12.14, 50.68], [4.06, 12.14, 50.66], [4.06, 12.14, 48.56], [2.02, 12.14, 48.54], [2.02, 12.14, 46.44], [2.02, 10.08, 46.44], [4.06, 12.14, 44.32], [2.02, 12.14, 44.32], [2.02, 12.14, 42.2], [2.02, 1.83, 42.2], [4.06, 12.14, 40.07], [2.02, 12.14, 40.1], [2.02, 12.15, 37.95], [4.06, 12.13, 37.99], [4.06, 12.14, 35.85], [2.02, 12.12, 35.86], [4.06, 3.89, 52.79], [2.02, 3.89, 52.8], [2.02, 3.89, 50.68], [4.06, 3.89, 50.66], [4.06, 3.89, 48.56], [2.02, 3.89, 48.54], [2.02, 3.89, 46.44], [2.02, 1.83, 46.44], [4.06, 3.89, 44.32], [2.02, 3.89, 44.32], [2.02, 3.89, 42.2], [2.02, 5.95, 42.2], [4.06, 3.89, 40.07], [2.02, 3.89, 40.1], [2.02, 3.89, 37.96], [4.06, 3.89, 37.99], [4.06, 3.88, 35.88], [2.02, 3.9, 35.86], [2.02, 1.83, 52.79], [4.06, 1.83, 52.8], [4.06, 1.83, 50.68], [2.02, 1.83, 50.66], [2.02, 1.83, 48.56], [4.06, 1.83, 48.54], [4.06, 1.83, 46.44], [4.06, 12.14, 46.44], [2.02, 1.83, 44.32], [4.06, 1.83, 44.32], [4.06, 1.83, 42.2], [4.06, 3.89, 42.2], [2.02, 1.83, 40.07], [4.06, 1.83, 40.11], [4.06, 1.83, 37.95], [2.02, 1.83, 38.0], [2.02, 1.82, 35.76], [4.06, 1.83, 35.88], [4.06, 8.01, 52.79], [2.02, 8.01, 52.8], [2.02, 8.01, 50.68], [4.06, 8.01, 50.66], [4.06, 8.02, 48.56], [2.02, 8.02, 48.54], [2.02, 8.02, 46.44], [2.02, 5.95, 46.44], [4.06, 8.02, 44.32], [2.02, 8.02, 44.32], [2.02, 8.02, 42.2], [2.02, 10.08, 42.2], [4.06, 8.01, 40.07], [2.02, 8.02, 40.1], [2.02, 8.01, 37.96], [4.06, 8.01, 37.98], [4.06, 8.02, 35.85], [2.01, 8.02, 35.84], [2.02, 5.95, 52.79], [4.06, 5.95, 52.8], [4.06, 5.95, 50.68], [2.02, 5.95, 50.66], [2.02, 5.95, 48.56], [4.06, 5.95, 48.54], [4.06, 5.95, 46.44], [4.06, 3.89, 46.44], [2.02, 5.95, 44.32], [4.06, 5.95, 44.32], [4.06, 5.95, 42.2], [4.06, 8.02, 42.2], [2.02, 5.95, 40.07], [4.06, 5.95, 40.1], [4.06, 5.95, 37.95], [2.02, 5.95, 37.98], [2.02, 5.96, 35.81], [4.06, 5.95, 35.84], [2.02, 10.07, 52.79], [4.06, 10.08, 52.8], [4.06, 10.08, 50.68], [2.02, 10.08, 50.66], [2.02, 10.08, 48.56], [4.06, 10.08, 48.54], [4.06, 10.08, 46.44], [4.06, 8.02, 46.44], [2.02, 10.08, 44.32], [4.06, 10.08, 44.32], [4.06, 10.08, 42.2], [4.06, 12.14, 42.2], [2.02, 10.08, 40.07], [4.06, 10.08, 40.1], [4.06, 10.08, 37.96], [2.02, 10.07, 37.99], [2.02, 10.08, 35.86], [4.06, 10.07, 35.84]], "relaxed_positions_A": [[4.08, 11.02, 8.04], [4.08, 8.15, 7.68], [2.04, 7.89, 9.31], [2.04, 10.44, 10.35], [2.05, 6.51, 11.72], [4.08, 10.43, 12.18], [2.05, 1.74, 12.2], [0.01, 7.88, 12.97], [2.04, 4.15, 13.25], [0.01, 0.52, 13.5], [0.0, 4.32, 15.0], [2.04, 7.49, 15.36], [2.04, 10.44, 15.37], [0.0, 1.78, 15.97], [0.0, 10.59, 17.04], [2.04, 1.93, 17.64], [2.04, 4.88, 17.65], [0.0, 8.05, 18.0], [0.0, 12.06, 19.39], [2.04, 8.18, 19.76], [0.0, 4.46, 20.03], [2.04, 10.65, 20.7], [0.0, 1.99, 20.97], [2.04, 5.87, 21.34], [2.04, 1.87, 22.73], [0.0, 11.07, 23.08], [0.0, 8.11, 23.09], [2.04, 4.41, 23.69], [2.04, 7.97, 24.76], [0.0, 4.26, 25.36], [0.0, 1.3, 25.37], [2.04, 10.51, 25.72], [2.04, 6.71, 27.25], [4.08, 10.33, 27.45], [2.04, 1.78, 27.75], [4.08, 7.96, 28.55], [2.03, 4.3, 28.68], [-0.0, 0.34, 28.91], [4.08, 4.31, 30.48], [4.08, 1.72, 31.28], [2.04, 1.78, 32.93], [2.03, 4.62, 33.01], [4.06, 12.16, 52.84], [2.02, 12.16, 52.85], [2.02, 12.16, 50.72], [4.06, 12.16, 50.7], [4.06, 12.16, 48.61], [2.02, 12.16, 48.59], [2.02, 12.16, 46.48], [2.02, 10.1, 46.48], [4.06, 12.16, 44.36], [2.02, 12.16, 44.36], [2.02, 12.16, 42.24], [2.02, 1.85, 42.24], [4.06, 12.16, 40.12], [2.02, 12.17, 40.12], [2.02, 12.17, 37.98], [4.06, 12.16, 38.0], [4.06, 12.16, 35.88], [2.02, 12.15, 35.87], [4.06, 3.91, 52.84], [2.02, 3.91, 52.85], [2.02, 3.91, 50.72], [4.06, 3.91, 50.7], [4.06, 3.91, 48.61], [2.02, 3.91, 48.59], [2.02, 3.91, 46.48], [2.02, 1.85, 46.48], [4.06, 3.91, 44.36], [2.02, 3.91, 44.36], [2.02, 3.91, 42.24], [2.02, 5.98, 42.24], [4.06, 3.91, 40.12], [2.02, 3.92, 40.12], [2.02, 3.91, 38.01], [4.06, 3.92, 37.99], [4.06, 3.91, 35.91], [2.02, 3.94, 35.77], [2.02, 1.85, 52.84], [4.06, 1.85, 52.85], [4.06, 1.85, 50.72], [2.02, 1.85, 50.7], [2.02, 1.85, 48.61], [4.06, 1.85, 48.59], [4.06, 1.85, 46.48], [4.06, 12.16, 46.48], [2.02, 1.85, 44.36], [4.06, 1.85, 44.36], [4.06, 1.85, 42.24], [4.06, 3.91, 42.24], [2.02, 1.85, 40.12], [4.06, 1.86, 40.12], [4.06, 1.85, 37.98], [2.02, 1.87, 37.99], [2.02, 1.83, 35.81], [4.06, 1.86, 35.87], [4.06, 8.03, 52.84], [2.02, 8.03, 52.85], [2.02, 8.04, 50.72], [4.06, 8.04, 50.7], [4.06, 8.04, 48.61], [2.02, 8.04, 48.59], [2.02, 8.04, 46.48], [2.02, 5.98, 46.48], [4.06, 8.04, 44.36], [2.02, 8.04, 44.36], [2.02, 8.04, 42.24], [2.02, 10.1, 42.24], [4.06, 8.04, 40.12], [2.02, 8.04, 40.12], [2.02, 8.05, 37.99], [4.06, 8.04, 38.0], [4.06, 8.05, 35.88], [2.02, 8.05, 35.85], [2.02, 5.97, 52.84], [4.06, 5.97, 52.85], [4.06, 5.97, 50.72], [2.02, 5.97, 50.7], [2.02, 5.97, 48.61], [4.06, 5.97, 48.59], [4.06, 5.98, 46.48], [4.06, 3.91, 46.48], [2.02, 5.98, 44.36], [4.06, 5.98, 44.36], [4.06, 5.98, 42.24], [4.06, 8.04, 42.24], [2.02, 5.98, 40.12], [4.06, 5.98, 40.12], [4.06, 5.98, 38.0], [2.02, 5.97, 37.99], [2.02, 6.01, 35.89], [4.06, 5.98, 35.85], [2.02, 10.1, 52.84], [4.06, 10.1, 52.85], [4.06, 10.1, 50.72], [2.02, 10.1, 50.7], [2.02, 10.1, 48.61], [4.06, 10.1, 48.59], [4.06, 10.1, 46.48], [4.06, 8.04, 46.48], [2.02, 10.1, 44.36], [4.06, 10.1, 44.36], [4.06, 10.1, 42.24], [4.06, 12.16, 42.24], [2.02, 10.1, 40.12], [4.06, 10.1, 40.12], [4.06, 10.11, 37.99], [2.02, 10.1, 38.0], [2.02, 10.11, 35.88], [4.06, 10.1, 35.85]], "largest_force_eV_per_A": 0.059}, "run_times": ["structure search with the learned potential PET-MAD and D3 (150 atoms): 247 s on 16 vCPUs (AMD EPYC).", "r²SCAN+rVV10 potentials and edges of a bulk crystal in our DFT code, 2 runs (2 to 28 atoms): 6 to 11 s each on 16 vCPUs (AMD EPYC, Intel Xeon).", "HSE06 band edges of a bulk crystal in our DFT code (28 atoms): 13 s on 60 vCPUs (AMD EPYC).", "HSE06 band edges of a bulk crystal in our DFT code (2 atoms): 4 s on 16 vCPUs (AMD EPYC).", "r²SCAN+rVV10 relaxation of a slab in our DFT code, 3 runs (42 to 150 atoms): 50 to 1,051 s each on 16 vCPUs (AMD EPYC).", "r²SCAN+rVV10 single point of a slab in our DFT code, 3 runs (42 to 150 atoms): 22 to 286 s each on 16 vCPUs (AMD EPYC)."]}